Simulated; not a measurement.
{"reaction": "Ti(OH)Cl3 + H2O → Ti(OH)2Cl2 + HCl", "what": "Protolysis in the gas: the OH of H2O takes the place of Cl on Ti, and that leaves with its H.", "about": "One reaction of two uncharged molecules in the gas. The first is a precursor for atomic layer or chemical vapour deposition, a fragment of one or the product of its earlier exchanges, and the other a co-reactant, etchant, by-product or radical that it may meet. Such reactions run where doses overlap, and are only analogues of those on a surface. The reaction was listed by rule, so the same pair may react faster in another way, and its molecules may never have been made. Each is taken as a monomer, though some, such as BH3 and many of Al's, dimerise. Formulas show which atoms are joined, and no multiple bonds.", "method": {"program": "PySCF 2.15.1, in Gaussian basis sets with density fitting. Elements beyond Kr have scalar-relativistic core potentials, and lighter ones no relativity.", "search": "The learned potential OrbMol-v2 searched each molecule's shapes, conformers and spins. It sought the path from random guesses with the bonds half made, and by drawing the free molecules together, and followed each saddle down on both sides. Isomers of one complex are taken to interconvert freely.", "structures": "The lowest few forms of each molecule and the lowest path's saddles were relaxed in ωB97X-D3(BJ), in def2-TZVP with def2-SVP on C and H. So were that path's intermediates, and the reactants' complex and the deepest one where the potential binds them by over 34 kJ/mol, in one whole spin. That functional also gave the harmonic vibrations (by finite differences), the dipoles, the Mayer bond orders and the Hirshfeld charges, whose free atoms are spherical, spin-restricted Hartree–Fock ones.", "energies": "Single points on those structures in def2-TZVPD, with no counterpoise correction. ωB97M-V is the main method, and each molecule has the spin that is lowest in it. Open shells are unrestricted, and so is a singlet saddle, pair's complex or molecule with a partly filled d shell, where ωB97X-D3(BJ) finds that lower. Those states were tested for stability only in that functional, from which the others start. The d⁰ molecules of Cr, Ru and Os were tested too, unless a doubt says otherwise, but are taken as open shells only where all four functionals prefer that by 8 kJ/mol or more, since exact exchange favours it. Other singlet molecules are restricted and untested. r²SCAN has no exact exchange, and usually puts barriers too low. Spin–orbit coupling is left out, but for the levels of free O, OH and halogen atoms, which are from separate first-order PBE0 runs in our DFT code.", "CCSD(T)": "On restricted Hartree–Fock orbitals with a frozen core, in def2-TZVPP, plus MP2's change on going to def2-QZVPP. It isn't extrapolated to a complete basis. Transition metals' outer s and p shells, and the d shells of Ga to Br and In to I, are correlated in these valence bases with no counterpoise correction, which overbinds their saddles and complexes (by up to 26 kJ/mol, or 39%, in a few tests in MP2).", "thermal_terms": "Ideal gases at 1 bar, of rigid rotors with unscaled harmonic vibrations, each in one conformer. The entropy of modes under about 100 cm⁻¹ is damped by Grimme's formula. All the methods share these terms.", "rates": "Transition-state theory from the free reactants over each saddle, with Eckart's tunnelling. That is in series with their meeting, as hard spheres 5 Å across, and with the products' parting, by detailed balance with such a meeting (or for a single product, with its falling apart at kT/h). They're forward rates, in the limit of high pressure, with any complex in a steady state. An error of 10 kJ/mol changes one eightfold at 300 °C. The shared entropies' error can be tenfold too, and isn't in the spread."}, "known_errors": ["Against measurements on small molecules, ωB97M-V missed three of our five marks. Its reaction enthalpies are off by 7 kJ/mol on average (8%) in 27 cases with no transition metal, which passed, and by 20 (24%) in 14 with one, which missed. Its 16 rates of abstraction are off threefold on average, which passed. Its 12 other rates are off twentyfold, and their changes between like cases by 106%, which missed. The worst are its only two of transition metals: Ti(NMe2)4 with NH3 is ten million times too slow, for no known reason, and Fe(CO)4 with H2, which changes spin, 20,000 times too fast. Its 20 activation energies are off by 7 kJ/mol (42%), which missed. In that order CCSD(T), which lacks that Ti case, is off by 6%, 16%, elevenfold, eightfold and 21%. Four more cases have no calculated rate. Nearly all the rates are of silanes and germanes, and none is of Mo, W, Ru, Rh or Ir, nor of an exchange between centres, a silylation, an addition to an oxo or a transfer of O.", "In 47 random cases with a rate, most of them small, a separate search from other random starts gave one over ten times higher in 1 (2%), by 300,000 times, and over ten times lower in 2.", "DFT refines only the potential's lowest saddle for a stage, unless that fails. "], "molecules": {"Ti(OH)Cl3": {"spin": "singlet", "reacting_bonds": ["Ti–Cl 2.17 Å, order 1.14"], "dipole_D": 2.68, "symmetry_number": 1}, "H2O": {"spin": "singlet", "reacting_bonds": ["H–O 0.96 Å, order 1.00"], "dipole_D": 2.05, "symmetry_number": 2}, "Ti(OH)2Cl2": {"spin": "singlet", "reacting_bonds": ["Ti–O 1.77 Å, order 1.14"], "dipole_D": 0.87, "symmetry_number": 2}, "HCl": {"spin": "singlet", "reacting_bonds": ["H–Cl 1.28 Å, order 0.99"], "dipole_D": 1.26, "symmetry_number": 1}}, "reaction_enthalpy_at_298_K_kJ_mol": {"ωB97M-V": 9.0, "PW6B95-D3(BJ)": 16.1, "PBE0-D3(BJ)": 16.3, "r²SCAN-D4": 14.4, "CCSD(T)": 15.2, "range": "7.3 kJ/mol, 51% of their mean size", "signs": "agree"}, "of_which_zero_point_kJ_mol": -6.8, "reaction_entropy_at_298_K_J_mol_K": -21.8, "ωB97M-V_reaction_free_energy_at_1_bar_kJ_mol": {"100 °C": 16.7, "200 °C": 18.1, "300 °C": 19.3, "400 °C": 20.3}, "paths": [{"whole_spin": "singlet", "tries": 240, "path": "The lowest found. A lower one may exist.", "stages": [{"saddle_between": "the reactants' complex and the products' complex, by descents in DFT", "imaginary_mode_cm-1": "802i", "enthalpy_over_the_free_reactants_at_298_K_kJ_mol": {"ωB97M-V": 32.8, "PW6B95-D3(BJ)": 36.8, "PBE0-D3(BJ)": 28.8, "r²SCAN-D4": 21.4, "CCSD(T)": 37.8, "range": "16.4 kJ/mol, 52% of their mean size", "signs": "agree"}, "of_which_zero_point_kJ_mol": -4.8, "entropy_at_298_K_J_mol_K": -162.0, "parting": ["Ti–Cl 2.76 Å, order 0.43", "H–O 1.28 Å, order 0.32"], "forming": ["Ti–O 1.91 Å, order 0.74", "H–Cl 1.48 Å, order 0.59"], "charge_on_the_first_reactants_atoms_e": -0.06, "structure_Å": "Ti 0.00 0.00 0.00; Cl -0.84 2.45 -0.95; Cl -1.79 -0.91 -0.84; Cl 1.27 -1.72 0.45; O -0.28 0.75 1.57; H -0.63 1.63 1.72; O 1.21 0.83 -1.23; H 1.92 0.48 -1.76; H 0.43 1.83 -1.40"}], "lowest_complexes_found": [{"what": "the reactants' complex", "enthalpy_over_the_free_reactants_at_298_K_kJ_mol": {"ωB97M-V": -35.3, "PW6B95-D3(BJ)": -32.3, "PBE0-D3(BJ)": -32.1, "r²SCAN-D4": -36.0, "range": "3.9 kJ/mol, 11% of their mean size", "signs": "agree"}, "entropy_at_298_K_J_mol_K": -147.8, "parting": ["Ti–Cl 2.25 Å, order 0.99", "H–O 0.97 Å, order 0.95"], "forming": ["Ti–O 2.29 Å, order 0.35", "H–Cl 2.55 Å, order 0.03"], "charge_on_the_first_reactants_atoms_e": -0.18}]}], "rates": {"°C": [100, 200, 300, 400], "log10_rate_constant_cm3_per_molecule_and_s": {"ωB97M-V": [-19.3, -18.2, -17.4, -16.8], "PW6B95-D3(BJ)": [-19.8, -18.6, -17.8, -17.1], "PBE0-D3(BJ)": [-18.7, -17.7, -17.0, -16.5], "r²SCAN-D4": [-17.7, -16.9, -16.4, -15.9], "CCSD(T)": [-20.0, -18.7, -17.9, -17.2], "range": [2.3, 1.8, 1.5, 1.3]}, "ωB97M-V_log10_chance_per_collision": [-10.0, -9.0, -8.2, -7.7], "ωB97M-V_limited_at_300_°C_by": "a saddle", "ωB97M-V_tunnelling_factor_at_the_highest_saddle": [1.6, 1.3, 1.2, 1.2]}, "run_times": ["search over shapes, conformers and spins, with the learned potential OrbMol-v2, 4 runs (2 to 7 atoms): 10 to 23 s each on 4 vCPUs (AMD EPYC, Intel Xeon).", "ωB97X-D3(BJ) relaxations and vibrations, and single points in four functionals, in PySCF, 2 runs (6 to 7 atoms): 207 to 538 s each on 8 vCPUs (AMD EPYC, Intel Xeon).", "ωB97X-D3(BJ) relaxations and vibrations, and single points in four functionals, in PySCF, 2 runs (2 to 3 atoms): 8 to 18 s each on 4 vCPUs (AMD EPYC).", "search for a reaction's path, with the learned potential OrbMol-v2, 2 runs (9 atoms): 222 to 262 s each on 16 vCPUs (AMD EPYC, Intel Xeon).", "ωB97X-D3(BJ) saddle search and vibrations, and single points in four functionals, in PySCF (9 atoms): 1,336 s on 8 vCPUs (AMD EPYC).", "ωB97X-D3(BJ) relaxation of a complex, its vibrations, and single points in four functionals, in PySCF (9 atoms): 538 s on 8 vCPUs (AMD EPYC).", "CCSD(T) in a triple-zeta basis, and MP2 in that and a quadruple-zeta one, in PySCF (9 atoms): 869 s on 16 vCPUs (AMD EPYC).", "CCSD(T) in a triple-zeta basis, and MP2 in that and a quadruple-zeta one, in PySCF, 2 runs (6 to 7 atoms): 402 to 642 s each on 8 vCPUs (AMD EPYC, Intel Xeon).", "CCSD(T) in a triple-zeta basis, and MP2 in that and a quadruple-zeta one, in PySCF, 2 runs (2 to 3 atoms): 4 to 5 s each on 4 vCPUs (AMD EPYC)."]}